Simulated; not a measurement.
{"formula": "Cm6ZrO12", "space_group": "R-3", "property": "Bader charges", "method": {"name": "r²SCAN, with Bader's analysis of the density", "program": "our DFT code", "known_error": "In our tests on over 100 crystals, our DFT code's and VASP's mean charges of an element differed by 0.01 e in the median, and by about 0.3 e at most, in perchlorates, where our DFT code's match a calculation with all the electrons."}, "notes": ["Sites are numbered by element in the order of the structure's list, and are given only where an element's atoms differ by 0.05 e or more.", "A Bader charge is not an oxidation state: in a salt it's usually smaller, and in an alloy it also counts how the atoms share the space.", "Our own script averages the atoms' charges, and gives any maximum of the density on a bond between two like atoms of a non-metal or metalloid to those atoms.", "Electrons between the atoms, as in an electride, count as an atom's unless the density has a maximum there.", "The values leave out spin–orbit coupling.", "The remaining notes are on the crystal's structure and ground state.", "Nearly all the compounds of Cm from which the hull is built are copies of like elements' compounds, so a missing competing phase is likelier than usual.", "A partly filled 5f shell has several states in r²SCAN, and a calculation can end in one that is up to 0.1 eV per atom above the lowest, with another gap and another ranking of the magnetic orders.", "The ground state's moments on curium are the spins alone, without the orbital moments that spin–orbit coupling brings. The real moments on curium, and their order, may be quite different, or they may vanish.", "r²SCAN can choose the wrong magnetic order in a metal."], "caution": "The crystal's structure or ground state is in some doubt; see the notes after the results.", "structure": {"cell": {"a": 10.056, "c": 9.571}, "sites": [["Cm", "18f", 0.0495, 0.2595, 0.6543], ["Zr", "3a", 0, 0, 0], ["O", "18f", 0.0355, 0.2224, 0.3996], ["O", "18f", 0.0392, 0.2001, 0.8918]], "relaxed_in": "r²SCAN", "starting_structure": "a guess, made by putting other elements into another crystal's structure, with its cell estimated from like compounds, by learned potentials and a fit to DFT's volumes"}, "values": {"mean_charges_e": {"Cm": 2.19, "Zr": 2.67, "O": -1.32}, "charges_of_unlike_sites_e": {"O1": -1.27, "O2": -1.36}, "mean_basin_volumes_Å3": {"Cm": 16.7, "Zr": 10.4, "O": 14.0}}, "ground_state": {"method": "r²SCAN", "program": "our DFT code", "energy_above_hull_meV_per_atom": 0, "magnetic_order": "ferromagnetic"}, "notes_on_the_results": {"notes": ["The remaining notes are on the crystal's structure and ground state.", "r²SCAN puts the filled 5f levels of curium too high and the empty ones too low, which can close a gap, and then makes its magnetic order unreliable. Such salts are usually insulators, so the real crystal may well have a gap.", "Spin–orbit coupling takes the ground state's density of states at the Fermi level from 0.35 to 0.47 per eV per atom."]}, "run_times": {"this_property": ["Our DFT code, r²SCAN single point with Bader charges (19 atoms, 8×8×8 k-mesh, spin-polarised): 76 s on 16 vCPUs (AMD EPYC)."]}}